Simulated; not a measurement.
{"material": "P6₃/mmc RhTe(10-10) on F-43m ScPdSb(110)", "family": "metals on semiconductors and insulators", "design": {"substrate": "ScPdSb", "film": "RhTe", "fit": 1}, "method": "One abrupt interface between two stoichiometric slabs in vacuum, at 0 K, with the film strained to the substrate. Indices are on the axes of each space group's standard setting. Each crystal was relaxed beforehand in r²SCAN+rVV10 in VASP. The learned potential PET-MAD ranked its faces and endings, and with D3 chose the arrangement, and but for magnetic metals and some other magnets set the film's thinning and inner displacements and each slab's far face, which DFT holds as they are. r²SCAN+rVV10 in our DFT code (PAW, 480 eV, dipole correction) relaxed up to 6 Å on each side of the interface, and the same atoms of each slab alone, for up to three pairs of endings. The values are those of the pair with the highest work of separation less the cost of its two cuts, which is the potential's less what the bare slabs gain in DFT. Band edges are those of the unstrained bulk crystals in HSE06, plus any spin–orbit shift from r²SCAN in VASP, lined up by the atoms' potentials in each slab's middle, and followed to the interface along any field there.", "check_against_measurements": {"summary": "The barriers were compared with published measurements on 249 pairs, whatever face was measured and with a pair's two barriers related by its measured gap, and were 0.45 eV off for electrons and 0.53 for holes (root mean square), with the largest misses on wide gaps. Their differences between two substrates under one metal beat predicting none, though for electrons only narrowly without the gaps of over 5 eV, but those between two metals on one substrate didn't: they were 0.44 eV off against 0.38, though 70% of those measured at 0.2 eV or more had the right sign. The works were compared with those of 62 pairs, mostly from liquid drops on ceramics or glass and then raised by 28% (the median by which the solid metals' calculated surface energies exceed their liquids' measured surface tensions), and were 0.76 J/m² too high on average, most of all on nitrides, SiC and diamond, and their differences were worse than predicting none (1.04 against 0.54 J/m²). The dipole is unchecked. Where two metals' barriers were calculated to differ by 0.65 eV or more, the measured difference was typically a third of that, so a ranking of metals is the calculation's, and may not hold in real contacts. The 25 electron barriers that were calculated at 0.6 eV or less, with 1.5 eV or more for holes, were 0.5 eV too low on average. About a fifth of the library was added after this comparison: most of its magnets, ordered alloys and semimetals, every crystal of over 24 atoms, and those with Pr, Nd or a noble gas. Eleven electron barriers with those metals, seven of them Cr's, were then 0.77 eV off, or 0.43 without Cr on BN, which was 2.2 eV too low. Three more were stopped unfinished.", "properties": {"electron barrier": {"bar": "missed, with an error in a change of substrate of 0.63 eV, against a bar of 0.40 and 1.31 for predicting no change", "least_change_taken_as_resolved": "0.65 eV"}, "hole barrier": {"bar": "missed, with an error in a change of substrate of 0.80 eV, against a bar of 0.40 and 1.71 for predicting no change", "least_change_taken_as_resolved": "0.8 eV"}}, "failed": {"a barrier's change between two metals on one substrate": "an error of 0.44 eV, against a bar of 0.40 and 0.38 for predicting no change", "work of separation": "an error in a change of 1.04 J/m², against a bar of 0.45 and 0.54 for predicting no change"}}, "known_limit": "Against measurements of liquid metals on crystals with a gap, this method's works of separation did worse than predicting no change. They are those of ideal, clean faces, and can be many times the measured ones, above all on diamond, SiC and nitrides. Our DFT code often warns that a k-mesh, which is shifted off Γ, lacks the crystal's symmetry. For 107 bulk crystals with that warning, the HSE06 gaps were within 0.1 eV of VASP's. Its effect on the slabs is untested.", "warnings": ["Nothing tests how far the two crystals would react in time, or whether this interface could be grown. Other faces, endings or oxygen contents can give very different values."], "caution": "Some of these results are doubtful; see the notes after them.", "substrate": {"formula": "ScPdSb", "space_group": "F-43m", "lattice_lengths_A": [6.328, 6.328, 6.328], "face": "(110)", "cells_in_the_ending": 1, "outer_planes_before_relaxing": "ScPdSb, ScPdSb at 2.2 Å", "on_the_relaxed_bare_face": "each element's outermost atom lies at a depth of 0.0 Å for Sb, 0.3 Å for Sc and 0.3 Å for Pd", "hse06_gap_eV": 0.4, "r2scan_rvv10_gap_without_spin_orbit_coupling_eV": 0.33, "spin_orbit_coupling_included": true, "bare_ionisation_energy_eV": 3.99, "bare_electron_affinity_eV": 3.59}, "film": {"formula": "RhTe", "space_group": "P6_3/mmc", "lattice_lengths_A": [4.006, 4.006, 5.693], "face": "(10-10)", "cells_in_the_ending": 1, "outer_planes_before_relaxing": "Te, Rh₂ at 1.2 Å, Te at 2.3 Å", "on_the_relaxed_bare_face": "each element's outermost atom lies at a depth of 0.0 Å for Te and 1.3 Å for Rh", "note": "The lattice lengths are the unstrained crystal's, and the bare levels the strained film's.", "bare_work_function_eV": 4.79}, "fit": "4 cells of RhTe(10-10) on 3 of ScPdSb(110), with [1-210] along [1-1-2], in 84.9 Å² and 154 atoms; the film is strained by −3.3% and −3.7% in the plane and +4.2% along its normal", "values": {"electron_barrier_eV": 0.53, "hole_barrier_eV": -0.13, "work_of_separation_J_per_m2": 1.16, "shortest_distance_across_A": 2.63, "interface_dipole_eV": 0.68}, "standard_errors": {"electron_barrier_eV": 0.2, "hole_barrier_eV": 0.2, "interface_dipole_eV": 0.2}, "definitions": {"electron_barrier_eV": "The substrate's conduction edge less the Fermi level.", "hole_barrier_eV": "The Fermi level less the substrate's valence edge.", "work_of_separation_J_per_m2": "The energy to part the interface into two relaxed slabs, with the film still strained.", "shortest_distance_across_A": "The shortest distance between an atom of the substrate and one of the film.", "interface_dipole_eV": "How far joining raises the film's levels against the substrate's, from where a common vacuum level puts them.", "standard_errors": "Rough allowances for tied endings, a field in a slab, charge in r²SCAN's bands or a semimetal's gap on the k-mesh. They aren't statistical, and leave out the method's own error."}, "search": ["the learned potential PET-MAD, with D3's dispersion, relaxed 32 placings, and has a work of separation of 1.20 J/m² for this one", "ScPdSb ends, before relaxing and in one cell of its face, in ScPdSb, ScPdSb at 2.2 Å", "RhTe ends, before relaxing and in one cell of its face, in Te, Rh₂ at 1.2 Å, Te at 2.3 Å"], "other_endings": [], "bonding": "shortest distance across 2.63 Å (Te–Pd, the film's atom first); contacts within 1.17 times their covalent radii and 0.7 Å of both atoms' shortest: Te–Pd 2.4 per nm² at 2.63–2.65 Å, Rh–Sb 1.2 per nm² at 2.71 Å, Te–Sc 4.7 per nm² at 2.88–3.06 Å, Rh–Pd 1.2 per nm² at 2.88 Å, Te–Sb 2.4 per nm² at 2.95–3.05 Å, Rh–Sc 4.7 per nm² at 2.96–3.58 Å", "structure": {"cell_A": [[4.475, 6.328, 0.0], [-8.949, 6.328, 0.0], [0.0, 0.0, 50.4]], "symbols": "Sc Pd Sb Sc Pd Sb Sc Pd Sb Sc Pd Sb Sc Pd Sb Sc Pd Sb Sc Pd Sb Sc Pd Sb Sc Pd Sb Sc Pd Sb Sc Pd Sb Sc Pd Sb Sc Pd Sb Sc Pd Sb Sc Pd Sb Sc Pd Sb Sc Pd Sb Sc Pd Sb Sc Pd Sb Sc Pd Sb Sc Pd Sb Sc Pd Sb Sc Pd Sb Sc Pd Sb Sc Pd Sb Sc Pd Sb Sc Pd Sb Sc Pd Sb Sc Pd Sb Sc Pd Sb Te Rh Rh Te Te Rh Rh Te Te Rh Rh Te Te Rh Rh Te Te Rh Rh Te Te Rh Rh Te Te Rh Rh Te Te Rh Rh Te Te Rh Rh Te Te Rh Rh Te Te Rh Rh Te Te Rh Rh Te Te Rh Rh Te Te Rh Rh Te Te Rh Rh Te Te Rh Rh Te", "substrate_atoms": 90, "positions_from_the_learned_potential_A": [[-2.23, 9.43, 7.56], [-4.47, 7.83, 7.54], [-2.23, 6.23, 7.27], [-4.47, 6.32, 9.63], [-2.24, 11.07, 9.7], [-4.47, 9.5, 9.66], [-2.24, 9.49, 11.9], [-4.47, 7.91, 11.9], [-2.24, 6.33, 11.9], [-4.47, 6.33, 14.14], [-2.24, 11.07, 14.14], [-4.47, 9.49, 14.14], [-2.24, 9.49, 16.38], [-4.47, 7.91, 16.38], [-2.24, 6.33, 16.38], [-4.47, 6.33, 18.61], [-6.71, 4.75, 18.61], [-4.47, 9.49, 18.61], [-2.24, 9.49, 20.85], [-4.47, 7.91, 20.85], [-2.24, 6.33, 20.85], [-4.46, 6.33, 23.08], [-6.69, 4.74, 23.06], [-4.46, 9.5, 23.06], [-2.19, 9.48, 25.27], [-4.44, 7.93, 25.28], [-2.23, 6.3, 25.42], [-4.37, 6.39, 27.56], [-6.7, 4.87, 27.33], [-4.46, 9.7, 27.31], [-6.71, 9.43, 7.56], [0.01, 1.5, 7.54], [-6.7, 6.23, 7.27], [-4.47, 12.65, 9.63], [2.24, 4.74, 9.7], [0.0, 3.17, 9.66], [2.24, 3.16, 11.9], [-0.0, 1.58, 11.9], [-6.71, 6.33, 11.9], [-8.95, 6.33, 14.14], [2.24, 4.75, 14.14], [0.0, 3.16, 14.14], [2.24, 3.16, 16.38], [0.0, 1.58, 16.38], [-6.71, 6.33, 16.38], [0.0, 0.0, 18.61], [2.24, 4.75, 18.61], [0.0, 3.16, 18.61], [-6.71, 9.49, 20.85], [0.0, 1.58, 20.85], [-6.71, 6.33, 20.85], [-4.48, 12.64, 23.05], [2.23, 4.75, 23.06], [-0.02, 3.17, 23.05], [2.22, 3.15, 25.22], [-0.04, 1.56, 25.23], [-6.7, 6.4, 25.23], [-0.04, 0.12, 27.56], [2.21, 4.76, 27.44], [-0.04, 3.28, 27.29], [-2.23, 3.11, 7.56], [0.01, 7.83, 7.54], [2.25, 6.23, 7.27], [0.0, 6.32, 9.63], [-2.24, 4.74, 9.7], [-4.47, 3.17, 9.66], [-2.24, 3.16, 11.9], [0.0, 7.91, 11.9], [2.24, 6.33, 11.9], [0.0, 6.33, 14.14], [-2.24, 4.75, 14.14], [-4.47, 3.16, 14.14], [-2.24, 3.16, 16.38], [0.0, 7.91, 16.38], [2.24, 6.33, 16.38], [-0.0, 6.33, 18.61], [-2.24, 4.75, 18.61], [-4.47, 3.16, 18.61], [-2.24, 3.16, 20.85], [0.0, 7.91, 20.85], [2.24, 6.33, 20.85], [-0.01, 6.33, 23.12], [-2.25, 4.75, 23.11], [0.01, 9.46, 23.11], [-2.3, 3.16, 25.35], [-0.02, 7.85, 25.44], [2.21, 6.33, 25.33], [-0.27, 6.52, 28.2], [-2.23, 4.76, 27.68], [-4.47, 3.18, 27.58], [0.15, 8.21, 43.13], [-4.29, 4.23, 41.78], [-2.11, 2.69, 41.79], [0.16, 3.46, 40.7], [-3.2, 3.46, 39.52], [-3.2, 5.83, 38.31], [-0.96, 4.25, 38.31], [-0.96, 1.88, 37.05], [0.16, 8.21, 35.94], [-4.16, 4.15, 34.14], [-2.07, 2.66, 34.84], [-0.01, 3.58, 33.39], [-3.34, 3.56, 31.69], [-0.87, 8.86, 30.05], [1.32, 7.39, 31.01], [-0.78, 1.74, 29.87], [-4.32, 11.37, 43.13], [0.19, 1.06, 41.78], [-6.58, 5.85, 41.79], [-4.32, 6.62, 40.7], [-7.67, 6.62, 39.52], [1.27, 2.67, 38.31], [-5.43, 7.41, 38.31], [-5.44, 5.04, 37.05], [-4.32, 11.37, 35.94], [0.17, 1.1, 34.66], [-6.45, 5.77, 34.76], [-4.28, 6.61, 33.42], [-7.6, 6.58, 32.42], [3.6, 5.8, 31.34], [-3.14, 10.43, 31.26], [-5.85, 5.23, 29.8], [-2.08, 5.04, 43.13], [-2.05, 7.39, 41.78], [0.13, 5.85, 41.79], [2.39, 6.62, 40.7], [-0.96, 6.62, 39.52], [-0.96, 9.0, 38.31], [1.28, 7.41, 38.31], [1.28, 5.04, 37.05], [-2.08, 5.04, 35.94], [-1.95, 7.3, 34.23], [0.17, 5.82, 34.84], [2.26, 6.73, 33.44], [-1.11, 6.74, 31.73], [-3.25, 5.77, 30.09], [-0.94, 4.29, 30.86], [1.55, 4.94, 29.96], [-6.56, 8.21, 43.13], [2.42, 4.23, 41.78], [-4.34, 9.02, 41.79], [-2.08, 9.78, 40.7], [-5.44, 9.79, 39.52], [3.51, 5.83, 38.31], [-3.2, 10.58, 38.31], [-3.2, 8.21, 37.05], [-6.56, 8.21, 35.94], [2.39, 4.25, 34.66], [-4.24, 8.93, 34.77], [-2.05, 9.75, 33.47], [-5.4, 9.73, 32.42], [1.3, 2.63, 31.29], [-5.34, 7.37, 31.19], [-3.4, 8.33, 29.68]], "relaxed_positions_A": [[-2.23, 9.43, 7.56], [-4.47, 7.83, 7.54], [-2.23, 6.23, 7.27], [-4.47, 6.32, 9.63], [-2.24, 11.07, 9.7], [-4.47, 9.5, 9.66], [-2.24, 9.49, 11.9], [-4.47, 7.91, 11.9], [-2.24, 6.33, 11.9], [-4.47, 6.33, 14.14], [-2.24, 11.07, 14.14], [-4.47, 9.49, 14.14], [-2.24, 9.49, 16.38], [-4.47, 7.91, 16.38], [-2.24, 6.33, 16.38], [-4.47, 6.33, 18.61], [-6.71, 4.75, 18.61], [-4.47, 9.49, 18.61], [-2.24, 9.49, 20.85], [-4.47, 7.91, 20.85], [-2.24, 6.33, 20.85], [-4.47, 6.32, 23.08], [-6.7, 4.74, 23.06], [-4.48, 9.51, 23.05], [-2.22, 9.48, 25.28], [-4.46, 7.91, 25.26], [-2.22, 6.31, 25.38], [-4.43, 6.38, 27.54], [-6.73, 4.83, 27.33], [-4.48, 9.64, 27.33], [-6.71, 9.43, 7.56], [0.01, 1.5, 7.54], [-6.7, 6.23, 7.27], [-4.47, 12.65, 9.63], [2.24, 4.74, 9.7], [0.0, 3.17, 9.66], [2.24, 3.16, 11.9], [0.0, 1.58, 11.9], [-6.71, 6.33, 11.9], [-8.95, 6.33, 14.14], [2.24, 4.75, 14.14], [0.0, 3.16, 14.14], [2.24, 3.16, 16.38], [0.0, 1.58, 16.38], [-6.71, 6.33, 16.38], [0.0, 0.0, 18.61], [2.24, 4.75, 18.61], [0.0, 3.16, 18.61], [-6.71, 9.49, 20.85], [0.0, 1.58, 20.85], [-6.71, 6.33, 20.85], [-4.49, 12.64, 23.07], [2.22, 4.75, 23.07], [-0.03, 3.16, 23.07], [2.21, 3.14, 25.25], [-0.06, 1.56, 25.28], [-6.72, 6.39, 25.24], [-0.05, 0.03, 27.6], [2.19, 4.73, 27.45], [-0.08, 3.31, 27.3], [-2.23, 3.11, 7.56], [0.01, 7.83, 7.54], [2.25, 6.23, 7.27], [0.0, 6.32, 9.63], [-2.24, 4.74, 9.7], [-4.47, 3.17, 9.66], [-2.24, 3.16, 11.9], [0.0, 7.91, 11.9], [2.24, 6.33, 11.9], [0.0, 6.33, 14.14], [-2.24, 4.75, 14.14], [-4.47, 3.16, 14.14], [-2.24, 3.16, 16.38], [0.0, 7.91, 16.38], [2.24, 6.33, 16.38], [0.0, 6.33, 18.61], [-2.24, 4.75, 18.61], [-4.47, 3.16, 18.61], [-2.24, 3.16, 20.85], [0.0, 7.91, 20.85], [2.24, 6.33, 20.85], [-0.02, 6.32, 23.12], [-2.25, 4.75, 23.1], [-0.0, 9.46, 23.11], [-2.32, 3.16, 25.36], [-0.03, 7.86, 25.4], [2.19, 6.33, 25.35], [-0.28, 6.49, 28.17], [-2.28, 4.8, 27.61], [-4.48, 3.16, 27.6], [0.21, 8.21, 43.1], [-4.23, 4.23, 41.76], [-2.05, 2.69, 41.76], [0.21, 3.46, 40.67], [-3.14, 3.46, 39.49], [-3.14, 5.84, 38.28], [-0.9, 4.25, 38.28], [-0.91, 1.88, 37.02], [0.21, 8.21, 35.91], [-4.14, 4.16, 34.2], [-2.02, 2.68, 34.82], [0.04, 3.58, 33.41], [-3.31, 3.59, 31.74], [-0.84, 8.95, 30.12], [1.31, 7.43, 31.01], [-0.76, 1.78, 29.86], [-4.26, 11.37, 43.1], [0.24, 1.07, 41.76], [-6.52, 5.85, 41.76], [-4.26, 6.62, 40.67], [-7.62, 6.63, 39.49], [1.33, 2.67, 38.28], [-5.38, 7.42, 38.28], [-5.38, 5.04, 37.02], [-4.26, 11.37, 35.91], [0.22, 1.1, 34.67], [-6.42, 5.78, 34.72], [-4.24, 6.61, 33.42], [-7.57, 6.61, 32.4], [3.62, 5.85, 31.36], [-3.14, 10.45, 31.24], [-5.87, 5.3, 29.79], [-2.03, 5.04, 43.1], [-1.99, 7.39, 41.76], [0.19, 5.85, 41.76], [2.45, 6.62, 40.67], [-0.91, 6.63, 39.49], [-0.91, 9.0, 38.28], [1.33, 7.42, 38.28], [1.33, 5.04, 37.02], [-2.02, 5.04, 35.91], [-1.92, 7.33, 34.27], [0.21, 5.83, 34.82], [2.31, 6.74, 33.44], [-1.09, 6.75, 31.76], [-3.23, 5.74, 30.17], [-0.92, 4.31, 30.94], [1.56, 4.98, 29.99], [-6.5, 8.21, 43.1], [2.48, 4.23, 41.76], [-4.29, 9.02, 41.76], [-2.02, 9.79, 40.67], [-5.38, 9.79, 39.49], [3.57, 5.84, 38.28], [-3.14, 10.58, 38.28], [-3.14, 8.21, 37.02], [-6.5, 8.21, 35.91], [2.45, 4.26, 34.66], [-4.21, 8.95, 34.75], [-2.01, 9.75, 33.43], [-5.38, 9.76, 32.39], [1.33, 2.65, 31.32], [-5.29, 7.39, 31.21], [-3.31, 8.27, 29.67]], "largest_force_eV_per_A": 0.06}, "notes_on_the_results": {"warnings": ["The Fermi level has reached r²SCAN's own valence band, whose carriers hold it back, so the barriers are less sure. The edges are read just behind the relaxed atoms.", "A negative barrier's size isn't reliable, since the edges were corrected after the charge had settled, and the k-mesh misses the band's extremum. It means that there is little or no barrier, and that the other is about the gap."]}, "run_times": ["structure search with the learned potential PET-MAD and D3 (154 atoms): 166 s on 16 vCPUs (Intel Xeon).", "r²SCAN+rVV10 potentials and edges of a bulk crystal in our DFT code (3 atoms): 10 s on 16 vCPUs (Intel Xeon).", "HSE06 band edges of a bulk crystal in our DFT code (3 atoms): 9 s on 16 vCPUs (AMD EPYC).", "r²SCAN+rVV10 relaxation of a slab in our DFT code, 3 runs (64 to 154 atoms): 79 to 428 s each on 16 vCPUs (AMD EPYC, Intel Xeon).", "r²SCAN+rVV10 single point of a slab in our DFT code (154 atoms): 324 s on 60 vCPUs (AMD EPYC).", "r²SCAN+rVV10 single point of a slab in our DFT code, 2 runs (64 to 90 atoms): 119 to 136 s each on 16 vCPUs (AMD EPYC, Intel Xeon)."]}